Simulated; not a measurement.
{"series": "Reactions with In(CH3)3 in the gas: exchange of ligands, by its In–CH3, at a precursor's I", "what_changes": "the precursor, which may be a fragment of one or the product of its earlier exchanges, and may never have been made", "about": "These values are gathered from the members' own records, and the series may have further members that aren't given here. A pair of members is compared in the methods that have both. The methods disagree on it if two put it in opposite orders, each by more than any stated margin, and it's otherwise too close to tell if one is within that margin. Signs are counted likewise. A percentage is null where the mean size is within the margin. Agreement between methods doesn't show that they're right.", "quantities": [{"quantity": "the reaction's enthalpy at 298 K, in kJ/mol", "methods_and_checks": ["Single points in def2-TZVPD in PySCF, on ωB97X-D3(BJ) structures (or in a few cases ωB97X-V's) that the learned potential OrbMol-v2 proposed, with harmonic thermal terms. Each is one reaction of free molecules in the gas, which was listed by rule, and the pair may react faster in another way. Against measurements on small molecules, ωB97M-V missed three of our five marks. Its reaction enthalpies are off by 7 kJ/mol on average (8%) in 27 cases with no transition metal, which passed, and by 20 (24%) in 14 with one, which missed. Its 16 rates of abstraction are off threefold on average, which passed. Its 12 other rates are off twentyfold, and their changes between like cases by 106%, which missed. The worst are its only two of transition metals: Ti(NMe2)4 with NH3 is ten million times too slow, for no known reason, and Fe(CO)4 with H2, which changes spin, 20,000 times too fast. Its 20 activation energies are off by 7 kJ/mol (42%), which missed. In that order CCSD(T), which lacks that Ti case, is off by 6%, 16%, elevenfold, eightfold and 21%. Four more cases have no calculated rate. Nearly all the rates are of silanes and germanes, and none is of Mo, W, Ru, Rh or Ir, nor of an exchange between centres, a silylation, an addition to an oxo or a transfer of O."], "members": [{"member": "HfI4 + In(CH3)3 → Hf(CH3)I3 + In(CH3)2I", "note": "Its own record has doubts.", "ωB97M-V": -14.5, "PW6B95-D3(BJ)": -8.5, "PBE0-D3(BJ)": -11.8, "r²SCAN-D4": -15.4}, {"member": "TiI4 + In(CH3)3 → Ti(CH3)I3 + In(CH3)2I", "note": "Its own record has doubts.", "ωB97M-V": -40.9, "PBE0-D3(BJ)": -29.1, "r²SCAN-D4": -26.3}], "agreement": {"margin": 4.0, "all methods": {"on_each_member's_sign": {"agree": 2, "disagree": 0}, "on_each_pair's_order": {"agree": 1, "disagree": 0}}, "PBE0-D3(BJ) against ωB97M-V": {"on_each_member's_sign": {"agree": 2, "disagree": 0}, "on_each_pair's_order": {"agree": 1, "disagree": 0}, "mean_difference": 7.25, "mean_absolute_difference_as_percent_of_the_mean_size": 26.2, "mean_absolute_difference_in_changes_between_members_as_percent_of_their_mean_size": 34.5}, "r²SCAN-D4 against ωB97M-V": {"on_each_member's_sign": {"agree": 2, "disagree": 0}, "on_each_pair's_order": {"agree": 1, "disagree": 0}, "mean_difference": 6.85, "mean_absolute_difference_as_percent_of_the_mean_size": 28.0, "mean_absolute_difference_in_changes_between_members_as_percent_of_their_mean_size": 58.7}}}, {"quantity": "the enthalpy of the fastest path's highest saddle over the free reactants at 298 K, in kJ/mol", "methods_and_checks": ["Single points in def2-TZVPD in PySCF, on ωB97X-D3(BJ) structures (or in a few cases ωB97X-V's) that the learned potential OrbMol-v2 proposed, with harmonic thermal terms. Each is one reaction of free molecules in the gas, which was listed by rule, and the pair may react faster in another way. Against measurements on small molecules, ωB97M-V missed three of our five marks. Its reaction enthalpies are off by 7 kJ/mol on average (8%) in 27 cases with no transition metal, which passed, and by 20 (24%) in 14 with one, which missed. Its 16 rates of abstraction are off threefold on average, which passed. Its 12 other rates are off twentyfold, and their changes between like cases by 106%, which missed. The worst are its only two of transition metals: Ti(NMe2)4 with NH3 is ten million times too slow, for no known reason, and Fe(CO)4 with H2, which changes spin, 20,000 times too fast. Its 20 activation energies are off by 7 kJ/mol (42%), which missed. In that order CCSD(T), which lacks that Ti case, is off by 6%, 16%, elevenfold, eightfold and 21%. Four more cases have no calculated rate. Nearly all the rates are of silanes and germanes, and none is of Mo, W, Ru, Rh or Ir, nor of an exchange between centres, a silylation, an addition to an oxo or a transfer of O."], "members": [{"member": "HfI4 + In(CH3)3 → Hf(CH3)I3 + In(CH3)2I", "note": "Its own record has doubts.", "ωB97M-V": -20.2, "PW6B95-D3(BJ)": -25.1, "PBE0-D3(BJ)": -19.8, "r²SCAN-D4": -13.8}, {"member": "TiI4 + In(CH3)3 → Ti(CH3)I3 + In(CH3)2I", "note": "Its own record has doubts.", "ωB97M-V": 7.1, "PBE0-D3(BJ)": 3.5, "r²SCAN-D4": 11.0}], "agreement": {"margin": 4.0, "all methods": {"on_each_member's_sign": {"agree": 1, "disagree": 0, "too_close_to_tell": 1}, "on_each_pair's_order": {"agree": 1, "disagree": 0}}, "PBE0-D3(BJ) against ωB97M-V": {"on_each_member's_sign": {"agree": 1, "disagree": 0, "too_close_to_tell": 1}, "on_each_pair's_order": {"agree": 1, "disagree": 0}, "mean_difference": -1.6, "mean_absolute_difference_as_percent_of_the_mean_size": 14.7, "mean_absolute_difference_in_changes_between_members_as_percent_of_their_mean_size": 14.7}, "r²SCAN-D4 against ωB97M-V": {"on_each_member's_sign": {"agree": 2, "disagree": 0}, "on_each_pair's_order": {"agree": 1, "disagree": 0}, "mean_difference": 5.15, "mean_absolute_difference_as_percent_of_the_mean_size": 37.7, "mean_absolute_difference_in_changes_between_members_as_percent_of_their_mean_size": 9.2}}}]}